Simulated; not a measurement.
{"material": "R-3m Bi₄Se₃(0001) on I4₁/amd TiO₂(101)", "family": "metals on semiconductors and insulators", "design": {"substrate": "TiO2 I4_1/amd", "film": "Bi4Se3", "fit": 1}, "method": "One abrupt interface between two stoichiometric slabs in vacuum, at 0 K, with the film strained to the substrate. Indices are on the axes of each space group's standard setting. Each crystal was relaxed beforehand in r²SCAN+rVV10 in VASP. The learned potential PET-MAD ranked its faces and endings, and with D3 chose the arrangement, and but for magnetic metals and some other magnets set the film's thinning and inner displacements and each slab's far face, which DFT holds as they are. r²SCAN+rVV10 in our DFT code (PAW, 480 eV, dipole correction) relaxed up to 6 Å on each side of the interface, and the same atoms of each slab alone, for up to three pairs of endings. The values are those of the pair with the highest work of separation less the cost of its two cuts, which is the potential's less what the bare slabs gain in DFT. Band edges are those of the unstrained bulk crystals in HSE06, plus any spin–orbit shift from r²SCAN in VASP, lined up by the atoms' potentials in each slab's middle, and followed to the interface along any field there.", "check_against_measurements": {"summary": "The barriers were compared with published measurements on 249 pairs, whatever face was measured and with a pair's two barriers related by its measured gap, and were 0.45 eV off for electrons and 0.53 for holes (root mean square), with the largest misses on wide gaps. Their differences between two substrates under one metal beat predicting none, though for electrons only narrowly without the gaps of over 5 eV, but those between two metals on one substrate didn't: they were 0.44 eV off against 0.38, though 70% of those measured at 0.2 eV or more had the right sign. The works were compared with those of 62 pairs, mostly from liquid drops on ceramics or glass and then raised by 28% (the median by which the solid metals' calculated surface energies exceed their liquids' measured surface tensions), and were 0.76 J/m² too high on average, most of all on nitrides, SiC and diamond, and their differences were worse than predicting none (1.04 against 0.54 J/m²). The dipole is unchecked. Where two metals' barriers were calculated to differ by 0.65 eV or more, the measured difference was typically a third of that, so a ranking of metals is the calculation's, and may not hold in real contacts. The 25 electron barriers that were calculated at 0.6 eV or less, with 1.5 eV or more for holes, were 0.5 eV too low on average. About a fifth of the library was added after this comparison: most of its magnets, ordered alloys and semimetals, every crystal of over 24 atoms, and those with Pr, Nd or a noble gas. Eleven electron barriers with those metals, seven of them Cr's, were then 0.77 eV off, or 0.43 without Cr on BN, which was 2.2 eV too low. Three more were stopped unfinished.", "properties": {"electron barrier": {"bar": "missed, with an error in a change of substrate of 0.63 eV, against a bar of 0.40 and 1.31 for predicting no change", "least_change_taken_as_resolved": "0.65 eV"}, "hole barrier": {"bar": "missed, with an error in a change of substrate of 0.80 eV, against a bar of 0.40 and 1.71 for predicting no change", "least_change_taken_as_resolved": "0.8 eV"}}, "failed": {"a barrier's change between two metals on one substrate": "an error of 0.44 eV, against a bar of 0.40 and 0.38 for predicting no change", "work of separation": "an error in a change of 1.04 J/m², against a bar of 0.45 and 0.54 for predicting no change"}}, "known_limit": "Against measurements of liquid metals on crystals with a gap, this method's works of separation did worse than predicting no change. They are those of ideal, clean faces, and can be many times the measured ones, above all on diamond, SiC and nitrides. Our DFT code often warns that a k-mesh, which is shifted off Γ, lacks the crystal's symmetry. For 107 bulk crystals with that warning, the HSE06 gaps were within 0.1 eV of VASP's. Its effect on the slabs is untested.", "warnings": ["Nothing tests how far the two crystals would react in time, or whether this interface could be grown. Other faces, endings or oxygen contents can give very different values."], "caution": "Some of these results are doubtful; see the notes after them.", "substrate": {"formula": "TiO2", "space_group": "I4_1/amd", "lattice_lengths_A": [3.785, 3.785, 9.516], "face": "(101)", "cells_in_the_ending": 1, "outer_planes_before_relaxing": "O, TiO at 0.8 Å, TiO at 1.5 Å, O at 2.3 Å", "on_the_relaxed_bare_face": "each element's outermost atom lies at a depth of 0.0 Å for O and 0.8 Å for Ti", "hse06_gap_eV": 3.59, "r2scan_rvv10_gap_without_spin_orbit_coupling_eV": 2.48, "spin_orbit_coupling_included": false, "bare_ionisation_energy_eV": 8.53, "bare_electron_affinity_eV": 4.94}, "film": {"formula": "Bi4Se3", "space_group": "R-3m", "lattice_lengths_A": [4.275, 4.275, 40.73], "face": "(0001)", "cells_in_the_ending": 1, "outer_planes_before_relaxing": "Bi, Bi at 1.7 Å", "on_the_relaxed_bare_face": "each element's outermost atom lies at a depth of 0.0 Å for Bi and 4.4 Å for Se", "note": "The lattice lengths are the unstrained crystal's, and the bare levels the strained film's.", "bare_work_function_eV": 4.33}, "fit": "5 cells of Bi₄Se₃(0001) on 4 of TiO₂(101), with [10-10] along [010], in 77.5 Å² and 179 atoms; the film is strained by +2.2% and −4.2% in the plane and +2.0% along its normal", "values": {"electron_barrier_eV": 0.23, "hole_barrier_eV": 3.36, "work_of_separation_J_per_m2": 0.31, "shortest_distance_across_A": 2.91, "interface_dipole_eV": -0.84}, "standard_errors": {"electron_barrier_eV": 0.2, "hole_barrier_eV": 0.2, "interface_dipole_eV": 0.2}, "definitions": {"electron_barrier_eV": "The substrate's conduction edge less the Fermi level.", "hole_barrier_eV": "The Fermi level less the substrate's valence edge.", "work_of_separation_J_per_m2": "The energy to part the interface into two relaxed slabs, with the film still strained.", "shortest_distance_across_A": "The shortest distance between an atom of the substrate and one of the film.", "interface_dipole_eV": "How far joining raises the film's levels against the substrate's, from where a common vacuum level puts them.", "standard_errors": "Rough allowances for tied endings, a field in a slab, charge in r²SCAN's bands or a semimetal's gap on the k-mesh. They aren't statistical, and leave out the method's own error."}, "search": ["the learned potential PET-MAD, with D3's dispersion, relaxed 32 placings of 2 pairs of endings, and has a work of separation of 0.36 J/m² for this one", "TiO₂ ends, before relaxing and in one cell of its face, in O, TiO at 0.8 Å, TiO at 1.5 Å, O at 2.3 Å", "Bi₄Se₃ ends, before relaxing and in one cell of its face, in Bi, Bi at 1.7 Å"], "other_endings": ["in the same DFT with Bi₄Se₃ ending in Se, Bi at 1.5 Å, which ranks 0.07 J/m² behind: electron barrier 0.32 eV, hole barrier 3.27 eV, dipole −0.36 eV and work of separation 0.25 J/m², with a bare work function of 4.90 eV for Bi₄Se₃ and Se–O nearest across (its joined cell's furthest atom, of O, moved 0.26 Å; less sure, for charge in r²SCAN's own bands)"], "bonding": "shortest distance across 2.91 Å (Bi–O, the film's atom first); contacts within 1.17 times their covalent radii and 0.7 Å of both atoms' shortest: none", "structure": {"cell_A": [[7.571, 0.0, 0.0], [-3.785, 10.242, 0.0], [0.0, 0.0, 48.0]], "symbols": "O Ti O O Ti O O Ti O O Ti O O Ti O O Ti O O Ti O O Ti O O Ti O O Ti O O Ti O O Ti O O Ti O O Ti O O Ti O O Ti O O Ti O O Ti O O Ti O O Ti O O Ti O O Ti O O Ti O O Ti O O Ti O O Ti O O Ti O O Ti O O Ti O O Ti O O Ti O O Ti O O Ti O O Ti O O Ti O O Ti O O Ti O O Ti O O Ti O O Ti O O Ti O O Ti O O Ti O O Ti O O Ti O O Ti O O Ti O O Ti O Se Bi Se Bi Se Bi Bi Se Bi Se Bi Se Bi Bi Se Bi Se Bi Se Bi Bi Se Bi Se Bi Se Bi Bi Se Bi Se Bi Se Bi Bi", "substrate_atoms": 144, "positions_from_the_learned_potential_A": [[-0.0, 0.95, 7.12], [-0.0, 2.56, 7.97], [1.89, 3.06, 7.75], [-0.0, 4.52, 8.52], [1.88, 4.89, 8.54], [-0.0, 1.63, 9.48], [1.89, 4.5, 10.58], [0.0, 1.14, 11.38], [1.89, 1.54, 11.5], [-0.0, 3.02, 12.06], [1.89, 3.39, 12.2], [-0.0, 0.11, 12.94], [1.89, 3.05, 14.11], [1.89, 4.9, 14.84], [1.89, 0.14, 14.99], [-0.0, 1.62, 15.57], [1.89, 1.99, 15.72], [1.89, 3.83, 16.45], [1.89, 1.65, 17.62], [1.89, 3.5, 18.36], [0.0, 3.86, 18.5], [-0.0, 0.22, 19.09], [1.89, 0.59, 19.24], [1.89, 2.43, 19.97], [1.89, 0.25, 21.14], [1.89, 2.1, 21.88], [0.0, 2.44, 22.02], [1.89, 3.94, 22.58], [0.01, 4.34, 22.68], [1.9, 0.97, 23.52], [0.01, 3.83, 24.59], [1.9, 0.57, 25.52], [0.01, 0.94, 25.56], [1.9, 2.4, 26.33], [0.01, 2.89, 26.09], [-0.04, 4.5, 26.96], [-1.9, 6.07, 7.12], [-1.9, 7.68, 7.97], [-0.0, 8.18, 7.75], [-1.9, 9.64, 8.52], [-0.01, 10.01, 8.54], [-1.89, 6.75, 9.48], [-0.0, 9.62, 10.58], [-1.89, 6.26, 11.38], [0.0, 6.66, 11.5], [-1.89, 8.14, 12.06], [0.0, 8.51, 12.2], [-1.89, 5.23, 12.94], [0.0, 8.17, 14.11], [0.0, 10.02, 14.84], [0.0, 5.26, 14.99], [-1.89, 6.74, 15.57], [0.0, 7.11, 15.72], [0.0, 8.95, 16.45], [0.0, 6.77, 17.62], [0.0, 8.62, 18.36], [-1.89, 8.99, 18.5], [-1.89, 5.34, 19.09], [0.0, 5.71, 19.24], [0.0, 7.55, 19.97], [0.0, 5.38, 21.14], [0.0, 7.22, 21.88], [-1.89, 7.56, 22.02], [-0.0, 9.06, 22.57], [-1.88, 9.46, 22.69], [-0.0, 6.09, 23.51], [-1.88, 8.96, 24.6], [-0.02, 5.69, 25.51], [-1.9, 6.07, 25.56], [-0.01, 7.52, 26.35], [-1.89, 8.03, 26.11], [-1.89, 9.64, 26.98], [3.78, 0.95, 7.12], [3.78, 2.56, 7.97], [5.68, 3.06, 7.75], [3.78, 4.52, 8.52], [5.67, 4.89, 8.54], [3.78, 1.63, 9.48], [5.68, 4.5, 10.58], [3.79, 1.14, 11.38], [5.68, 1.54, 11.5], [3.79, 3.02, 12.06], [5.68, 3.39, 12.2], [3.79, 0.11, 12.94], [5.68, 3.05, 14.11], [5.68, 4.9, 14.84], [5.68, 0.14, 14.99], [3.79, 1.62, 15.57], [5.68, 1.99, 15.72], [5.68, 3.83, 16.45], [5.68, 1.65, 17.62], [5.68, 3.5, 18.36], [3.79, 3.86, 18.5], [3.79, 0.22, 19.09], [5.68, 0.59, 19.24], [5.68, 2.43, 19.97], [5.68, 0.25, 21.14], [5.68, 2.1, 21.88], [3.79, 2.44, 22.01], [5.68, 3.93, 22.58], [3.79, 4.33, 22.68], [5.68, 0.97, 23.51], [3.78, 3.83, 24.59], [5.68, 0.58, 25.5], [3.79, 0.94, 25.59], [5.68, 2.4, 26.31], [3.79, 2.91, 26.1], [3.77, 4.54, 26.95], [1.89, 6.07, 7.12], [1.89, 7.68, 7.97], [3.78, 8.18, 7.75], [1.89, 9.64, 8.52], [3.78, 10.01, 8.54], [1.89, 6.75, 9.48], [3.78, 9.62, 10.58], [1.9, 6.26, 11.38], [3.79, 6.66, 11.5], [1.89, 8.14, 12.06], [3.79, 8.51, 12.2], [1.89, 5.23, 12.94], [3.79, 8.17, 14.11], [3.79, 10.02, 14.84], [3.79, 5.26, 14.99], [1.89, 6.74, 15.57], [3.79, 7.11, 15.72], [3.79, 8.95, 16.45], [3.79, 6.77, 17.62], [3.79, 8.62, 18.36], [1.89, 8.99, 18.5], [1.89, 5.34, 19.09], [3.79, 5.71, 19.24], [3.79, 7.55, 19.97], [3.79, 5.38, 21.14], [3.79, 7.22, 21.88], [1.89, 7.56, 22.01], [3.79, 9.05, 22.59], [1.9, 9.46, 22.68], [3.78, 6.09, 23.51], [1.85, 8.96, 24.58], [3.77, 5.7, 25.49], [1.88, 6.06, 25.57], [3.77, 7.53, 26.28], [1.88, 8.02, 26.08], [1.93, 9.63, 26.96], [1.05, 5.31, 40.88], [-0.24, 7.36, 39.4], [-1.57, 9.41, 37.48], [0.88, 9.41, 35.64], [-0.43, 7.37, 34.12], [-1.81, 9.44, 31.42], [0.72, 5.37, 29.62], [1.05, 9.41, 40.88], [3.55, 1.22, 39.4], [2.21, 3.27, 37.48], [4.67, 3.27, 35.64], [3.36, 1.22, 34.13], [1.98, 3.27, 31.37], [0.65, 9.41, 29.69], [4.84, 7.36, 40.88], [3.55, 9.41, 39.4], [6.0, 1.22, 37.48], [0.88, 1.22, 35.64], [3.36, 9.41, 34.13], [5.78, 1.18, 31.46], [4.44, 7.38, 29.69], [4.84, 3.27, 40.88], [3.55, 5.32, 39.4], [2.21, 7.36, 37.48], [4.67, 7.36, 35.64], [3.36, 5.31, 34.12], [2.0, 7.38, 31.46], [4.46, 3.19, 29.67], [1.05, 1.22, 40.88], [-0.24, 3.27, 39.4], [-1.57, 5.31, 37.48], [0.88, 5.32, 35.64], [-0.42, 3.27, 34.12], [-1.76, 5.29, 31.34], [0.62, 1.2, 29.65]], "relaxed_positions_A": [[-0.0, 0.95, 7.12], [-0.0, 2.56, 7.97], [1.89, 3.06, 7.75], [-0.0, 4.52, 8.52], [1.88, 4.89, 8.54], [-0.0, 1.63, 9.48], [1.89, 4.5, 10.58], [0.0, 1.14, 11.38], [1.89, 1.54, 11.5], [0.0, 3.02, 12.06], [1.89, 3.39, 12.2], [0.0, 0.11, 12.94], [1.89, 3.05, 14.11], [1.89, 4.9, 14.84], [1.89, 0.14, 14.99], [0.0, 1.62, 15.57], [1.89, 1.99, 15.72], [1.89, 3.83, 16.45], [1.89, 1.65, 17.62], [1.89, 3.5, 18.36], [0.0, 3.86, 18.5], [0.0, 0.22, 19.09], [1.89, 0.59, 19.24], [1.89, 2.43, 19.97], [1.89, 0.25, 21.14], [1.89, 2.1, 21.88], [0.0, 2.45, 22.01], [1.89, 3.94, 22.58], [0.0, 4.34, 22.7], [1.9, 0.98, 23.51], [0.01, 3.85, 24.6], [1.91, 0.6, 25.52], [0.01, 0.98, 25.56], [1.9, 2.43, 26.33], [0.01, 2.92, 26.12], [-0.03, 4.54, 26.96], [-1.9, 6.07, 7.12], [-1.9, 7.68, 7.97], [-0.0, 8.18, 7.75], [-1.9, 9.64, 8.52], [-0.01, 10.01, 8.54], [-1.89, 6.75, 9.48], [-0.0, 9.62, 10.58], [-1.89, 6.26, 11.38], [0.0, 6.66, 11.5], [-1.89, 8.14, 12.06], [0.0, 8.51, 12.2], [-1.89, 5.23, 12.94], [0.0, 8.17, 14.11], [0.0, 10.02, 14.84], [0.0, 5.26, 14.99], [-1.89, 6.74, 15.57], [0.0, 7.11, 15.72], [0.0, 8.95, 16.45], [0.0, 6.77, 17.62], [0.0, 8.62, 18.36], [-1.89, 8.99, 18.5], [-1.89, 5.34, 19.09], [0.0, 5.71, 19.24], [0.0, 7.55, 19.97], [0.0, 5.38, 21.14], [0.0, 7.22, 21.88], [-1.89, 7.57, 22.01], [-0.0, 9.06, 22.58], [-1.89, 9.46, 22.71], [-0.01, 6.1, 23.51], [-1.87, 8.98, 24.62], [-0.02, 5.72, 25.51], [-1.9, 6.1, 25.57], [-0.01, 7.54, 26.36], [-1.9, 8.06, 26.15], [-1.89, 9.68, 26.98], [3.78, 0.95, 7.12], [3.78, 2.56, 7.97], [5.68, 3.06, 7.75], [3.78, 4.52, 8.52], [5.67, 4.89, 8.54], [3.78, 1.63, 9.48], [5.68, 4.5, 10.58], [3.79, 1.14, 11.38], [5.68, 1.54, 11.5], [3.79, 3.02, 12.06], [5.68, 3.39, 12.2], [3.79, 0.11, 12.94], [5.68, 3.05, 14.11], [5.68, 4.9, 14.84], [5.68, 0.14, 14.99], [3.79, 1.62, 15.57], [5.68, 1.99, 15.72], [5.68, 3.83, 16.45], [5.68, 1.65, 17.62], [5.68, 3.5, 18.36], [3.79, 3.86, 18.5], [3.79, 0.22, 19.09], [5.68, 0.59, 19.24], [5.68, 2.43, 19.97], [5.68, 0.25, 21.14], [5.68, 2.1, 21.88], [3.79, 2.45, 22.01], [5.68, 3.93, 22.59], [3.79, 4.34, 22.7], [5.68, 0.98, 23.51], [3.79, 3.85, 24.61], [5.69, 0.61, 25.51], [3.79, 0.98, 25.59], [5.69, 2.43, 26.31], [3.79, 2.95, 26.14], [3.76, 4.58, 26.96], [1.89, 6.07, 7.12], [1.89, 7.68, 7.97], [3.78, 8.18, 7.75], [1.89, 9.64, 8.52], [3.78, 10.01, 8.54], [1.89, 6.75, 9.48], [3.78, 9.62, 10.58], [1.9, 6.26, 11.38], [3.79, 6.66, 11.5], [1.89, 8.14, 12.06], [3.79, 8.51, 12.2], [1.89, 5.23, 12.94], [3.79, 8.17, 14.11], [3.79, 10.02, 14.84], [3.79, 5.26, 14.99], [1.89, 6.74, 15.57], [3.79, 7.11, 15.72], [3.79, 8.95, 16.45], [3.79, 6.77, 17.62], [3.79, 8.62, 18.36], [1.89, 8.99, 18.5], [1.89, 5.34, 19.09], [3.79, 5.71, 19.24], [3.79, 7.55, 19.97], [3.79, 5.38, 21.14], [3.79, 7.22, 21.88], [1.89, 7.57, 22.01], [3.78, 9.05, 22.6], [1.89, 9.46, 22.7], [3.78, 6.09, 23.51], [1.85, 8.98, 24.6], [3.77, 5.74, 25.5], [1.87, 6.1, 25.57], [3.77, 7.56, 26.28], [1.88, 8.05, 26.11], [1.93, 9.66, 26.96], [1.05, 5.31, 40.83], [-0.24, 7.36, 39.34], [-1.58, 9.41, 37.42], [0.88, 9.41, 35.59], [-0.43, 7.36, 34.05], [-1.82, 9.44, 31.43], [0.74, 5.36, 29.65], [1.05, 9.41, 40.83], [3.54, 1.22, 39.34], [2.21, 3.27, 37.42], [4.66, 3.27, 35.59], [3.36, 1.22, 34.06], [1.98, 3.27, 31.4], [0.65, 9.43, 29.7], [4.83, 7.36, 40.83], [3.54, 9.41, 39.34], [5.99, 1.22, 37.42], [0.88, 1.22, 35.59], [3.36, 9.41, 34.06], [5.8, 1.19, 31.48], [4.48, 7.38, 29.68], [4.83, 3.26, 40.83], [3.54, 5.32, 39.34], [2.21, 7.36, 37.42], [4.66, 7.36, 35.59], [3.36, 5.31, 34.05], [2.02, 7.4, 31.45], [4.48, 3.19, 29.7], [1.05, 1.22, 40.83], [-0.24, 3.27, 39.34], [-1.58, 5.31, 37.42], [0.88, 5.31, 35.59], [-0.43, 3.27, 34.06], [-1.76, 5.3, 31.36], [0.64, 1.21, 29.65]], "largest_force_eV_per_A": 0.015}, "notes_on_the_results": {"warnings": ["The Fermi level has reached r²SCAN's own conduction band, whose carriers hold it back, so the barriers are less sure. The edges are read just behind the relaxed atoms.", "Bi₄Se₃ has few states at its Fermi level, which its faces, strain or doping can therefore move, and it's calculated without spin–orbit coupling."]}, "run_times": ["structure search with the learned potential PET-MAD and D3 (179 atoms): 267 s on 16 vCPUs (AMD EPYC).", "r²SCAN+rVV10 potentials and edges of a bulk crystal in our DFT code (6 atoms): 7 s on 16 vCPUs (Intel Xeon).", "HSE06 band edges of a bulk crystal in our DFT code (6 atoms): 8 s on 16 vCPUs (AMD EPYC).", "r²SCAN+rVV10 relaxation of a slab in our DFT code, 5 runs (35 to 179 atoms): 30 to 422 s each on 16 vCPUs (AMD EPYC).", "r²SCAN+rVV10 single point of a slab in our DFT code, 2 runs (179 atoms): 559 to 593 s each on 60 vCPUs (Intel Xeon).", "r²SCAN+rVV10 single point of a slab in our DFT code, 3 runs (35 to 144 atoms): 35 to 189 s each on 16 vCPUs (AMD EPYC, Intel Xeon)."]}